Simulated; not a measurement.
{"formula": "HgAt2O6", "space_group": "P2_1", "property": "orbital make-up of the electronic states", "method": {"name": "r²SCAN, with Löwdin's projections of the states", "program": "our DFT code", "known_error": "In our tests on 61 crystals, our DFT code and VASP agreed within 0.05 eV on a centre and 1 point on a share nine times in ten, but another choice of orbitals often changes a share by 10 to 60% of itself, and typically moves a centre by 0.1 eV, or by 0.3 for an early metal's d and 0.7 for a metal's p."}, "notes": ["Our DFT code projects the states on free atoms' orbitals, made orthogonal by Löwdin's method, and our own script averages over energy, so counts and shares are approximate.", "A shell's centre is the mean energy of the middle 80% of its filled states, over all its element's atoms, and its marks are the means around their 10% and 90% points. Its count includes its share of the bonds, so a formally empty shell has one too.", "What a shell has below the lowest energy that is counted, as in the 2s bands of N, O and F, is left out, so its count can be short.", "Energies are from the valence-band top, and states are counted down to −12 eV, or −17 for Hg 5d. A shell may have gaps between its marks, so its centre is a mean and needn't be a level. Weight in a distant band can pull a mark far out, and the centre too.", "The shares of the highest filled and the lowest empty state are means over any states that are degenerate with them. Those within 0.3 eV can differ, since a flatter band nearby can outweigh that state.", "The rest of the states lies in shells that aren't named, such as most elements' outer s, or in no orbital, as between the atoms. Most metals' empty p shells aren't projected on, so their neighbours' counts and shares take in part of that weight.", "These states are calculated without spin–orbit coupling, which would split At 6p and Hg 5d.", "The remaining notes are on the crystal's structure and ground state.", "Nearly all the compounds of At from which the hull is built are copies of like elements' compounds, so a missing competing phase is likelier than usual.", "Spin–orbit coupling, left out unless a result names it, is strong in At. In our r²SCAN tests it raised four astatides' formation energies by 0.2 eV per At atom, lowered KAtF₄'s by as much, and narrowed the astatides' gaps by up to 0.9 eV.", "The gap in r²SCAN is typically 20 to 30% too narrow, by our tests.", "With spin–orbit coupling a gap in r²SCAN is usually too narrow, so it needn't be nearer the real one than the gap without."], "structure": {"cell": {"a": 5.709, "b": 5.522, "c": 8.894, "beta": 101.16}, "sites": [["Hg", "2a", 0.078, 0, 0.167], ["At", "2a", 0.2707, 0.4701, 0.554], ["At", "2a", 0.4751, 0.5124, 0.1588], ["O", "2a", 0.018, 0.6959, 0.5784], ["O", "2a", 0.1684, 0.351, 0.0779], ["O", "2a", 0.2085, 0.3078, 0.7436], ["O", "2a", 0.3501, 0.6889, 0.327], ["O", "2a", 0.3524, 0.7847, 0.0191], ["O", "2a", 0.4817, 0.1983, 0.3407]], "relaxed_in": "r²SCAN", "starting_structure": "a guess, made by putting other elements into another crystal's structure, with its cell estimated from like compounds, by learned potentials and a fit to DFT's volumes"}, "values": {"filled_shells": {"Hg 5d": {"electrons_per_atom": 9.9, "centre_eV": -4.65, "lower_mark_eV": -5.9, "upper_mark_eV": -2.3}, "At 6p": {"electrons_per_atom": 2.0, "centre_eV": -5.09, "lower_mark_eV": -6.6, "upper_mark_eV": -2.4}, "O 2p": {"electrons_per_atom": 4.9, "centre_eV": -2.39, "lower_mark_eV": -5.7, "upper_mark_eV": -0.6}}, "shares_within_0.3_eV_of_the_valence_band_top_percent": {"O 2p": 80, "Hg 5d": 10, "At 6p": 3, "the rest": 8}, "shares_within_0.3_eV_of_the_conduction_band_bottom_percent": {"At 6p": 38, "O 2p": 26, "Hg 5d": 1, "the rest": 36}, "shares_of_the_highest_filled_state_percent": {"O 2p": 79, "Hg 5d": 14, "At 6p": 1, "the rest": 6}, "shares_of_the_lowest_empty_state_percent": {"At 6p": 38, "O 2p": 26, "Hg 5d": 1, "the rest": 36}}, "ground_state": {"method": "r²SCAN", "program": "our DFT code", "energy_above_hull_meV_per_atom": 0, "magnetic_order": "none"}, "run_times": {"this_property": ["Our DFT code, r²SCAN single point with density of states (18 atoms, 75 k-points, 700-point k-mesh for the density of states): 1.9 min on 16 vCPUs (Intel Xeon)."]}}